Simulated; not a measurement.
{"material": "I4/mcm CsN₃(100) on Pmn2₁ Cu₂CdSiS₄(010)", "family": "junctions of semiconductors and insulators", "design": {"substrate": "Cu2CdSiS4", "film": "CsN3", "fit": 1}, "method": "One abrupt interface between two stoichiometric slabs in vacuum, at 0 K, with the film strained to the substrate. Indices are on the axes of each space group's standard setting. Each crystal was relaxed beforehand in r²SCAN+rVV10 in VASP. The learned potential PET-MAD ranked its faces and endings, and with D3 chose the arrangement, and but for magnetic metals and some other magnets set the film's thinning and inner displacements and each slab's far face, which DFT holds as they are. r²SCAN+rVV10 in our DFT code (PAW, 480 eV, dipole correction) relaxed up to 6 Å on each side of the interface, and the same atoms of each slab alone, for up to three pairs of endings. The values are those of the pair with the highest work of separation less the cost of its two cuts, which is the potential's less what the bare slabs gain in DFT. Band edges are those of the unstrained bulk crystals in HSE06, plus any spin–orbit shift from r²SCAN in VASP, lined up by the atoms' potentials in each slab's middle, and followed to the interface along any field there.", "check_against_measurements": {"summary": "The valence offsets were compared with published measurements on 103 pairs, whatever face was measured, and the conduction offsets on 40, many of them derived from measured gaps. They were 0.91 and 0.93 eV off (root mean square). Half of the valence offsets were within 0.38 eV, but 19 missed by over 1 eV, and the worst by 3.9 eV. Sorted afterwards, those with a face that is said to be made neutral by a partly filled plane, or with a warning of a field, did no better than predicting no change, and those with a gap of over 6 eV were about 1.2 eV off. The work and the dipole are unchecked. About a fifth of the library was added after this comparison: most of its magnets, ordered alloys and semimetals, every crystal of over 24 atoms, and those with Pr, Nd or a noble gas.", "properties": {"valence offset": {"bar": "missed, with a mean error in a change of 0.92 eV, against a bar of 0.35 and 1.76 for predicting no change", "least_change_taken_as_resolved": "0.95 eV"}, "conduction offset": {"bar": "missed, with a mean error in a change of 0.70 eV, against a bar of 0.35 and 1.42 for predicting no change", "least_change_taken_as_resolved": "0.95 eV"}}}, "known_limit": "Our DFT code often warns that a k-mesh, which is shifted off Γ, lacks the crystal's symmetry. For 107 bulk crystals with that warning, the HSE06 gaps were within 0.1 eV of VASP's. Its effect on the slabs is untested.", "warnings": ["Nothing tests how far the two crystals would react in time, or whether this interface could be grown. Other faces, endings or oxygen contents can give very different values."], "caution": "Some of these results are doubtful; see the notes after them.", "substrate": {"formula": "Cu2CdSiS4", "space_group": "Pmn2_1", "lattice_lengths_A": [7.579, 6.415, 6.223], "face": "(010)", "cells_in_the_ending": 1, "outer_planes_before_relaxing": "Cu₂S₂, SiS at 0.9 Å, CdS at 1.2 Å", "on_the_relaxed_bare_face": "each element's outermost atom lies at a depth of 0.0 Å for S, 0.7 Å for Cu, 1.0 Å for Si and 1.2 Å for Cd", "hse06_gap_eV": 2.36, "r2scan_rvv10_gap_without_spin_orbit_coupling_eV": 1.44, "spin_orbit_coupling_included": true, "bare_ionisation_energy_eV": 5.95, "bare_electron_affinity_eV": 3.59}, "film": {"formula": "CsN3", "space_group": "I4/mcm", "lattice_lengths_A": [6.496, 6.496, 7.977], "face": "(100)", "cells_in_the_ending": 1, "outer_planes_before_relaxing": "N₂, Cs₂N₂ at 0.8 Å, N₂ at 1.7 Å", "on_the_relaxed_bare_face": "each element's outermost atom lies at a depth of 0.0 Å for N and 0.7 Å for Cs", "note": "The lattice lengths are the unstrained crystal's, and the bare levels the strained film's.", "hse06_gap_eV": 5.4, "r2scan_rvv10_gap_without_spin_orbit_coupling_eV": 4.51, "spin_orbit_coupling_included": true, "bare_ionisation_energy_eV": 5.99, "bare_electron_affinity_eV": 0.59}, "fit": "1 cell of CsN₃(100) on 1 of Cu₂CdSiS₄(010), with [010] along [001], in 47.2 Å² and 112 atoms; the film is strained by −4.2% and −5.0% in the plane and +4.0% along its normal", "values": {"valence_offset_eV": -1.62, "conduction_offset_eV": 1.42, "work_of_separation_J_per_m2": 0.5, "shortest_distance_across_A": 2.04, "interface_dipole_eV": -1.58, "alignment": "straddling (type I), with the lower conduction edge in Cu₂CdSiS₄ and the higher valence edge in Cu₂CdSiS₄"}, "standard_errors": {}, "definitions": {"valence_offset_eV": "The film's valence edge less the substrate's.", "conduction_offset_eV": "The film's conduction edge less the substrate's.", "work_of_separation_J_per_m2": "The energy to part the interface into two relaxed slabs, with the film still strained.", "shortest_distance_across_A": "The shortest distance between an atom of the substrate and one of the film.", "interface_dipole_eV": "How far joining raises the film's levels against the substrate's, from where a common vacuum level puts them."}, "search": ["the learned potential PET-MAD, with D3's dispersion, relaxed 32 placings, and has a work of separation of 0.47 J/m² for this one", "Cu₂CdSiS₄ ends, before relaxing and in one cell of its face, in Cu₂S₂, SiS at 0.9 Å, CdS at 1.2 Å", "CsN₃ ends, before relaxing and in one cell of its face, in N₂, Cs₂N₂ at 0.8 Å, N₂ at 1.7 Å"], "other_endings": [], "bonding": "shortest distance across 2.04 Å (N–Cu, the film's atom first); contacts within 1.17 times their covalent radii and 0.7 Å of both atoms' shortest: N–Cu 4.2 per nm² at 2.04–2.06 Å, Cs–S 8.5 per nm² at 3.51–3.62 Å, Cs–Si 2.1 per nm² at 3.97 Å, Cs–Cd 2.1 per nm² at 3.98 Å", "structure": {"cell_A": [[6.223, 0.0, 0.0], [0.0, 7.579, 0.0], [0.0, 0.0, 57.6]], "symbols": "S S Cu Cu S Si Cd S S Cd Si S Cu Cu S S S S Cu Cu S Si Cd S S Cd Si S Cu Cu S S S S Cu Cu S Si Cd S S Cd Si S Cu Cu S S S S Cu Cu S Si Cd S S Cd Si S Cu Cu S S N N Cs Cs N N N N N N Cs Cs N N N N N N Cs Cs N N N N N N Cs Cs N N N N N N Cs Cs N N N N N N Cs Cs N N N N", "substrate_atoms": 64, "positions_from_the_learned_potential_A": [[0.82, 1.71, 6.71], [0.82, 5.88, 6.7], [2.9, 1.84, 7.45], [2.9, 5.73, 7.45], [4.14, 7.58, 7.45], [0.07, 0.0, 7.73], [0.12, 3.8, 7.96], [3.76, 3.79, 8.12], [0.58, 0.0, 9.83], [3.13, 0.0, 9.86], [3.16, 3.79, 10.17], [1.02, 3.79, 10.34], [0.01, 1.86, 11.02], [0.01, 5.73, 11.02], [3.96, 2.07, 11.15], [3.96, 5.52, 11.15], [0.84, 1.7, 13.17], [0.84, 5.88, 13.17], [3.11, 1.91, 13.28], [3.11, 5.67, 13.28], [4.13, 0.0, 14.01], [0.04, 0.0, 14.2], [0.02, 3.79, 14.39], [3.71, 3.79, 14.46], [0.59, 0.0, 16.27], [3.13, 0.0, 16.34], [3.15, 3.79, 16.53], [1.02, 3.79, 16.71], [6.22, 1.88, 17.44], [6.22, 5.7, 17.44], [3.95, 2.09, 17.55], [3.95, 5.49, 17.55], [0.84, 1.7, 19.59], [0.84, 5.88, 19.59], [3.11, 1.91, 19.7], [3.11, 5.67, 19.7], [4.13, 0.0, 20.43], [0.04, 0.0, 20.61], [0.02, 3.79, 20.8], [3.71, 3.79, 20.87], [0.59, 0.0, 22.68], [3.13, 0.0, 22.75], [3.15, 3.79, 22.94], [1.02, 3.79, 23.13], [6.22, 1.88, 23.86], [6.22, 5.7, 23.86], [3.95, 2.09, 23.97], [3.95, 5.49, 23.97], [0.83, 1.7, 26.01], [0.83, 5.87, 26.0], [3.1, 1.93, 26.11], [3.09, 5.67, 26.09], [4.13, 0.01, 26.78], [0.03, 7.57, 27.02], [6.22, 3.78, 27.23], [3.68, 3.81, 27.25], [0.58, 7.57, 29.09], [3.12, 0.05, 29.07], [3.12, 3.83, 29.33], [0.99, 3.8, 29.56], [6.15, 1.89, 30.17], [6.18, 5.7, 30.26], [3.89, 2.13, 30.34], [3.9, 5.55, 30.34], [3.3, 6.25, 50.9], [1.75, 2.46, 50.86], [5.64, 0.57, 50.16], [5.65, 4.37, 50.16], [2.51, 6.26, 50.04], [2.56, 2.47, 50.02], [1.7, 6.27, 49.18], [3.39, 2.48, 49.17], [0.13, 2.46, 47.68], [4.94, 6.25, 47.68], [2.53, 4.37, 46.74], [2.54, 0.58, 46.74], [5.61, 2.47, 46.77], [5.68, 6.26, 46.77], [4.87, 2.48, 45.86], [0.21, 6.27, 45.86], [3.32, 6.27, 44.26], [1.76, 2.48, 44.26], [5.65, 0.59, 43.38], [5.65, 4.38, 43.37], [2.54, 6.27, 43.37], [2.54, 2.48, 43.37], [1.76, 6.27, 42.48], [3.32, 2.48, 42.48], [0.2, 2.48, 40.89], [4.87, 6.27, 40.89], [2.54, 4.38, 40.0], [2.54, 0.59, 40.0], [5.65, 2.48, 40.0], [5.65, 6.27, 40.0], [4.87, 2.48, 39.11], [0.21, 6.27, 39.11], [3.32, 6.27, 37.51], [1.76, 2.48, 37.51], [5.8, 0.47, 36.5], [5.57, 4.27, 36.64], [2.63, 6.11, 36.57], [2.46, 2.22, 36.61], [1.94, 5.95, 35.63], [3.15, 1.95, 35.7], [6.02, 2.73, 34.01], [5.19, 6.04, 33.99], [2.78, 3.92, 33.28], [2.85, 0.14, 33.06], [0.01, 2.08, 33.05], [5.96, 5.92, 33.11], [0.25, 1.42, 32.11], [0.51, 5.8, 32.23]], "relaxed_positions_A": [[0.82, 1.71, 6.71], [0.82, 5.88, 6.7], [2.9, 1.84, 7.45], [2.9, 5.73, 7.45], [4.14, 7.58, 7.45], [0.07, 0.0, 7.73], [0.12, 3.8, 7.96], [3.76, 3.79, 8.12], [0.58, 0.0, 9.83], [3.13, 0.0, 9.86], [3.16, 3.79, 10.17], [1.02, 3.79, 10.34], [0.01, 1.86, 11.02], [0.01, 5.73, 11.02], [3.96, 2.07, 11.15], [3.96, 5.52, 11.15], [0.84, 1.7, 13.17], [0.84, 5.88, 13.17], [3.11, 1.91, 13.28], [3.11, 5.67, 13.28], [4.13, 0.0, 14.01], [0.04, 0.0, 14.2], [0.02, 3.79, 14.39], [3.71, 3.79, 14.46], [0.59, 0.0, 16.27], [3.13, 0.0, 16.34], [3.15, 3.79, 16.53], [1.02, 3.79, 16.71], [6.22, 1.88, 17.44], [6.22, 5.7, 17.44], [3.95, 2.09, 17.55], [3.95, 5.49, 17.55], [0.84, 1.7, 19.59], [0.84, 5.88, 19.59], [3.11, 1.91, 19.7], [3.11, 5.67, 19.7], [4.13, 0.0, 20.43], [0.04, 0.0, 20.61], [0.02, 3.79, 20.8], [3.71, 3.79, 20.87], [0.59, 0.0, 22.68], [3.13, 0.0, 22.75], [3.15, 3.79, 22.94], [1.02, 3.79, 23.13], [6.22, 1.88, 23.86], [6.22, 5.7, 23.86], [3.95, 2.09, 23.97], [3.95, 5.49, 23.97], [0.84, 1.7, 26.01], [0.84, 5.87, 26.0], [3.11, 1.93, 26.11], [3.1, 5.68, 26.1], [4.14, 0.01, 26.8], [0.05, 7.58, 27.03], [6.24, 3.79, 27.23], [3.7, 3.81, 27.27], [0.6, 7.56, 29.1], [3.14, 0.03, 29.1], [3.15, 3.82, 29.34], [1.01, 3.79, 29.55], [6.17, 1.89, 30.18], [6.19, 5.68, 30.25], [3.92, 2.12, 30.36], [3.92, 5.53, 30.37], [3.27, 6.29, 50.91], [1.71, 2.51, 50.87], [5.6, 0.62, 50.17], [5.61, 4.41, 50.17], [2.47, 6.31, 50.05], [2.52, 2.51, 50.03], [1.66, 6.32, 49.19], [3.35, 2.52, 49.19], [0.09, 2.51, 47.69], [4.9, 6.3, 47.69], [2.49, 4.42, 46.75], [2.5, 0.63, 46.75], [5.58, 2.52, 46.78], [5.65, 6.31, 46.78], [4.83, 2.53, 45.87], [0.17, 6.32, 45.87], [3.28, 6.32, 44.27], [1.72, 2.53, 44.28], [5.61, 0.63, 43.39], [5.61, 4.42, 43.39], [2.5, 6.32, 43.38], [2.5, 2.53, 43.38], [1.72, 6.32, 42.49], [3.28, 2.53, 42.5], [0.17, 2.53, 40.9], [4.84, 6.32, 40.9], [2.5, 4.42, 40.01], [2.5, 0.63, 40.01], [5.61, 2.53, 40.01], [5.61, 6.32, 40.01], [4.83, 2.53, 39.12], [0.17, 6.32, 39.12], [3.28, 6.32, 37.52], [1.72, 2.53, 37.52], [5.79, 0.47, 36.49], [5.49, 4.28, 36.62], [2.6, 6.12, 36.58], [2.42, 2.22, 36.62], [1.92, 5.92, 35.64], [3.1, 1.9, 35.72], [5.84, 2.66, 34.05], [5.22, 6.04, 34.02], [2.74, 3.89, 33.28], [2.91, 0.13, 33.07], [-0.01, 2.09, 33.09], [5.98, 5.93, 33.13], [0.39, 1.52, 32.14], [0.52, 5.82, 32.24]], "largest_force_eV_per_A": 0.049}, "notes_on_the_results": {"warnings": ["The joined cell has rearranged, moving an atom of N in CsN₃ by 2.1 Å, and another search could end elsewhere."]}, "run_times": ["structure search with the learned potential PET-MAD and D3 (112 atoms): 265 s on 16 vCPUs (AMD EPYC).", "r²SCAN+rVV10 potentials and edges of a bulk crystal in our DFT code, 2 runs (8 to 16 atoms): 6 to 8 s each on 16 vCPUs (AMD EPYC).", "HSE06 band edges of a bulk crystal in our DFT code, 2 runs (8 to 16 atoms): 7 to 22 s each on 16 vCPUs (AMD EPYC).", "r²SCAN+rVV10 relaxation of a slab in our DFT code, 3 runs (48 to 112 atoms): 49 to 328 s each on 16 vCPUs (AMD EPYC, Intel Xeon).", "r²SCAN+rVV10 single point of a slab in our DFT code, 3 runs (48 to 112 atoms): 28 to 267 s each on 16 vCPUs (Intel Xeon)."]}